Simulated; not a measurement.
{"property": "local vibrational modes of a defect", "host": "In₀.₅Ga₀.₅As, with In and Ga in alternate (001) planes (the real alloy is mostly random)", "formula": "InGaAs2", "defect": "an interstitial H", "symbol": "H_i", "charge": "+1", "space_group_of_the_host": "P-4m2", "series": ["Local modes of an interstitial atom in In₀.₅Ga₀.₅As, with In and Ga in alternate (001) planes (the real alloy is mostly random)", "Local modes of H_i in In₀.₅Ga₀.₅As, with In and Ga in alternate (001) planes (the real alloy is mostly random), by charge", "Local modes of H_i(+1) across hosts"], "method": "Every value is calculated by DFT, and not measured, in the plane-wave PAW program VASP 6.6.1, and is in the meta-GGA r²SCAN unless it's under another method's name. The cell has 64 sites, on the lattice of r²SCAN in our DFT code, with a shifted 2×2×2 k-mesh, a cutoff of 500 eV and the PAW files As_GW, Ga_d_GW, H_GW and In_d. Its charge has a uniform background, and its forces no correction for that. Each run began with a rough one in PBEsol, from neutral atoms, whose mismatch in charge can set off a BRMIX warning there. The form and spin that it starts from were the lowest at this charge in HSE06, in a search of many sites, shapes and spins in our DFT code, on an earlier build, in which this charge is stable for some Fermi levels. That leaves out states whose carrier spreads into the host's bands. Such a search misses a lower form in about 4% of cases. r²SCAN relaxed that start, and moved the light atom (H#1) by ±0.02 Å along three axes. The other force constants began as the perfect supercell's in r²SCAN, with guessed springs for new bonds. Those that a local mode needs were then calculated, by further moves along it, until at least 95% of it lay along calculated moves. That analysis is by our own code. To compare methods, r²SCAN, the screened hybrid HSE06 and the GGAs PBEsol and RPBE were each set to relax the defect in a cell of 64 sites with one k-point, and to move it there along the highest of those modes, up to three (only the highest of a degenerate set), allowing for a small change in their shape. All keep that one lattice. Each method's own would change its values. A stretch's anharmonic levels solve Schrödinger's equation on r²SCAN's curve along that mode alone. That leaves out its coupling to bends, rotation and the neighbours' own motion, which matters most for H between two atoms or in a strong hydrogen bond. There is no dispersion term, spin–orbit coupling, temperature or zero-point expansion of the lattice.", "lab_check": "For modes of H, r²SCAN passed a check against 43 measured lines, mostly stretches, in Si, Ge, III–V and II–VI compounds and oxides. Taking the anharmonic fundamental where one is given, it was 3.3% off on average and 12% at worst, and its changes between defects in one host were 15% off, with the right sign in all 61 that were over 3%. Ten of those stretches have only a harmonic value, which was 5% too high on average. With the same anharmonic shifts, HSE06 was about 4% off (mostly too high), PBEsol 6% (mostly too low) and RPBE 3%. Over both H and heavier atoms, 45 isotope shifts were 4.6% off. Most of the measured lines were read in abstracts, reviews and tables, and no mode in a gap of the host's bands was among them.", "known_error": "No larger cell was tried in this host. In silicon, a cell of this size with this k-mesh mostly gave wavenumbers up to 3% lower than one of 216 sites, and another structure for H beside Pt or Ag. Harder PAW files at 950 eV changed 115 defects' modes by 0.5% on average and 7% at most. Moving every atom changed three defects' by at most 0.2%. A mode near a band's edge can count as local in one cell and not in another, and one can be missed if it's weakly localised, above all in a gap, or if it lies mostly on a displaced neighbour. Under 1,000 cm⁻¹ HSE06's values, which come from its forces, are now and then rough. ", "definitions": "A local mode here lies outside the perfect crystal's phonon bands (over 1% above their top, or in a gap and 2.5% clear of them), and has at least 30% of its kinetic energy on the light atoms and their neighbours. The defect's other atoms may have modes of their own, which are given apart, and only where they were calculated and lie over 2% above the bands. The point group is that of the atoms within about 3 Å of the defect, to 0.05 Å. Modes that it makes degenerate are given as one, at their mean, since the cell's shape and its k-points can split them, and can lower the point group too. Wavenumbers are harmonic unless they're called anharmonic, and are for each element's commonest isotope. Whether a mode shows in infrared absorption or Raman scattering isn't calculated. A light atom's force constants and own wavenumbers are with every other atom held, along its three principal axes, and aren't lines of a spectrum. Its quartiles are those of the wavenumbers among which its kinetic energy along that axis is shared once all atoms move. Inside the host's bands these are rough, since they rest mostly on the perfect crystal's force constants, and are no sharp lines. A small v is a vacancy.", "notes": ["The perfect host's force constants were partly calculated with the PAW file In_d_GW in place of In_d."], "structure_in_r²SCAN": {"shape": "One H lies between the sites, with 1 As at 1.54 Å. Of the host's other atoms, these have drawn apart: Ga–As from 2.48 to 3.48 Å.", "point_group": "Cs", "atoms_Å": {"H#1": "0.000 0.000 0.000", "As#2": "-1.203 -0.001 -0.961"}, "largest_force_left_eV/Å": 0.009}, "electrons_in_r²SCAN": {"net_spin_μB": 0, "least_gap_within_one_spin_at_the_k_point_eV": 1.33, "energies_of_other_net_spins_above_it_unrelaxed_with_64_sites_and_one_k_point_eV": {"2 μB": 1.34}}, "top_of_the_host's_phonon_bands_in_r²SCAN": "267 cm⁻¹, from the force constants of a perfect cell of 216 sites. Those lack the long-range field of the longest longitudinal optical waves, which may lie higher, or in a gap. Without that field a gap among the optical bands can also close, and a mode in it then isn't listed.", "local_modes": [{"r²SCAN_wavenumber_cm⁻¹": 2008, "degeneracy": 1, "lies": "651% above the host's phonon bands", "motion": "It mainly stretches As#2–H#1.", "shares_of_its_kinetic_energy": {"H#1": 0.99}, "moves_for_a_longest_of_1": {"H#1": "0.79 0.00 0.62"}, "changes_of_bonds_with_those_moves": {"H#1–As#2": 1.01}, "direction_of_H#1's_move": "52° from the c axis", "isotopes_in_r²SCAN": [{"change": "D in place of H at H#1", "wavenumber_cm⁻¹": 1428, "shift_cm⁻¹": -579.7, "ratio_of_H's_to_D's": 1.406}], "anharmonic_in_r²SCAN": {"fundamental_cm⁻¹": "not given, as the stretch pulls on the neighbours too hard for one coordinate to describe it, which makes its harmonic value rough too", "change_in_As#2–H#1_in_Å_and_energy_in_eV": ["-0.331 1.480", "-0.165 0.272", "0.000 0.000", "0.165 0.155", "0.331 0.523", "0.496 1.104"]}, "by_method_with_64_sites_and_one_k_point_cm⁻¹": {"r²SCAN": 2013, "HSE06": 2065, "PBEsol": 1916, "RPBE": 1969}, "methods'_range_as_%_of_their_mean": 7.5}, {"r²SCAN_wavenumber_cm⁻¹": 464, "degeneracy": 1, "lies": "74% above the host's phonon bands", "motion": "H#1 moves across its bond to As#2: a bend, or wag.", "shares_of_its_kinetic_energy": {"H#1": 0.95, "As#2": 0.02}, "moves_for_a_longest_of_1": {"H#1": "-0.62 0.01 0.78"}, "direction_of_H#1's_move": "39° from the c axis", "isotopes_in_r²SCAN": [{"change": "D in place of H at H#1", "wavenumber_cm⁻¹": 338, "shift_cm⁻¹": -126.1, "ratio_of_H's_to_D's": 1.374}], "by_method_with_64_sites_and_one_k_point_cm⁻¹": {"r²SCAN": 482, "HSE06": 471, "PBEsol": 459, "RPBE": 461}, "methods'_range_as_%_of_their_mean": 4.9}, {"r²SCAN_wavenumber_cm⁻¹": 408, "degeneracy": 1, "lies": "53% above the host's phonon bands", "motion": "H#1 moves across its bond to As#2: a bend, or wag.", "shares_of_its_kinetic_energy": {"H#1": 0.94, "As#2": 0.03}, "moves_for_a_longest_of_1": {"H#1": "0.01 1.00 -0.01"}, "direction_of_H#1's_move": "90° from the c axis", "isotopes_in_r²SCAN": [{"change": "D in place of H at H#1", "wavenumber_cm⁻¹": 301, "shift_cm⁻¹": -107.2, "ratio_of_H's_to_D's": 1.356}], "by_method_with_64_sites_and_one_k_point_cm⁻¹": {"r²SCAN": 412, "HSE06": 411, "PBEsol": 383, "RPBE": 383}, "methods'_range_as_%_of_their_mean": 7.4}], "light_atoms_in_r²SCAN": [{"atom": "H#1", "neighbours_Å": {"As#2": 1.54}, "principal_axes": [{"axis": "-0.79 0.00 -0.62", "force_constant_eV/Å²": 14.8, "own_wavenumber_cm⁻¹": 1997, "quartiles_cm⁻¹": [2010, 2010, 2010]}, {"axis": "-0.62 0.01 0.79", "force_constant_eV/Å²": 0.77, "own_wavenumber_cm⁻¹": 455, "quartiles_cm⁻¹": [460, 460, 460]}, {"axis": "0.00 -1.00 0.01", "force_constant_eV/Å²": 0.59, "own_wavenumber_cm⁻¹": 399, "quartiles_cm⁻¹": [410, 410, 410]}], "harmonic_zero_point_energy_saved_by_D_meV": 51}], "bonds_by_method_with_64_sites_and_one_k_point_Å": {"H#1–As#2": {"r²SCAN": 1.538, "HSE06": 1.534, "PBEsol": 1.562, "RPBE": 1.554}}, "host_crystal": {"primitive_cell_Å": ["4.1530 0.0000 0.0000", "0.0000 4.1530 0.0000", "0.0000 0.0000 5.9224"], "supercell_matrices": {"64 sites": [[2, -2, 0], [2, 2, 0], [0, 0, 2]]}}, "run_times": ["r²SCAN relaxation, force constants and local modes, in VASP, in the small cell, on a 2×2×2 k-mesh (65 atoms): 5,541 s on 32 vCPUs (AMD EPYC).", "r²SCAN relaxation and displacements, in VASP, in the small cell (65 atoms): 861 s on 16 vCPUs (AMD EPYC).", "HSE06 relaxation and displacements, in VASP, in the small cell (65 atoms): 2,744 s on 32 vCPUs (AMD EPYC).", "PBEsol relaxation and displacements, in VASP, in the small cell (65 atoms): 489 s on 16 vCPUs (AMD EPYC).", "RPBE relaxation and displacements, in VASP, in the small cell (65 atoms): 497 s on 16 vCPUs (AMD EPYC).", "r²SCAN single point at another spin, in VASP, in the small cell (65 atoms): 137 s on 32 vCPUs (AMD EPYC)."]}